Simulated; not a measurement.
{"property": "local vibrational modes of a defect", "host": "bixbyite In₂O₃", "formula": "In2O3", "defect": "N on a site of O paired with a vacancy of In", "symbol": "N_O–v_In", "charge": "+4", "space_group_of_the_host": "Ia-3", "series": ["Local modes of N on a site of O paired with another defect, in bixbyite In₂O₃", "Local modes of N_O–v_In in bixbyite In₂O₃, by charge", "Local modes of N_O–v_In(+4) across hosts"], "method": "Every value is calculated by DFT, and not measured, in the plane-wave PAW program VASP 6.6.1, and is in the meta-GGA r²SCAN unless it's under another method's name. The cell has 80 sites, on the lattice of r²SCAN in our DFT code, with one mean-value k-point, a cutoff of 500 eV and the PAW files In_d, N_GW_new and O_GW_new. Its charge has a uniform background, and its forces no correction for that. Each run began with a rough one in PBEsol, from neutral atoms, whose mismatch in charge can set off a BRMIX warning there. The form and spin that it starts from were the lowest at this charge in HSE06, in a search of many sites, shapes and spins in our DFT code, on an earlier build, in which this charge is stable for some Fermi levels. That leaves out states whose carrier spreads into the host's bands. Such a search misses a lower form in about 4% of cases. r²SCAN relaxed that start, and moved the light atom (N#1) by ±0.02 Å along three axes. The other force constants began as the perfect supercell's in r²SCAN, with guessed springs for new bonds. Those that a local mode needs were then calculated, by further moves along it, until at least 95% of it lay along calculated moves. That analysis is by our own code. To compare methods, the screened hybrid HSE06 and the GGAs PBEsol and RPBE were each set to relax the defect in that cell, and to move it there along the highest of those modes, up to three (only the highest of a degenerate set), allowing for a small change in their shape. All keep that one lattice. Each method's own would change its values. There is no dispersion term, spin–orbit coupling, temperature or zero-point expansion of the lattice.", "lab_check": "For modes of heavier atoms, r²SCAN passed a check against 45 measured lines in semiconductors, with none in an oxide. It found no mode for one. Its harmonic values of the rest were 2.0% off on average and 9% at worst, and its changes between defects in one host were 8% off, with the right sign in 269 of the 270 that were over 3%. HSE06 was about 2% off, and PBEsol and RPBE 3 to 4% too low. Over both H and heavier atoms, 45 isotope shifts were 4.6% off. Most of the measured lines were read in abstracts, reviews and tables, and no mode in a gap of the host's bands was among them.", "known_error": "In 95 defects in oxides, nitrides and other crystals with wide gaps, a cell of about twice this size changed local modes by 0.5% on average and 2.6% at most, but for one that relaxed otherwise. A 2×2×2 k-mesh changed those of about 120 defects by 0.2% on average and 3% at most. Harder PAW files at 950 eV changed 115 defects' modes by 0.5% on average and 7% at most. Moving every atom changed three defects' by at most 0.2%. A mode near a band's edge can count as local in one cell and not in another, and one can be missed if it's weakly localised, above all in a gap, or if it lies mostly on a displaced neighbour. Under 1,000 cm⁻¹ HSE06's values, which come from its forces, are now and then rough. ", "definitions": "A local mode here lies outside the perfect crystal's phonon bands (over 1% above their top, or in a gap and 2.5% clear of them), and has at least 30% of its kinetic energy on the light atoms and their neighbours. The defect's other atoms may have modes of their own, which are given apart, and only where they were calculated and lie over 2% above the bands. The point group is that of the atoms within about 3 Å of the defect, to 0.05 Å. Modes that it makes degenerate are given as one, at their mean, since the cell's shape and its k-points can split them, and can lower the point group too. Wavenumbers are harmonic unless they're called anharmonic, and are for each element's commonest isotope. Whether a mode shows in infrared absorption or Raman scattering isn't calculated. A light atom's force constants and own wavenumbers are with every other atom held, along its three principal axes, and aren't lines of a spectrum. Its quartiles are those of the wavenumbers among which its kinetic energy along that axis is shared once all atoms move. Inside the host's bands these are rough, since they rest mostly on the perfect crystal's force constants, and are no sharp lines. A small v is a vacancy.", "notes": ["The perfect host's force constants were calculated with the PAW file In_d_GW in place of In_d.", "The partly guessed force constants suggest a further mode above the host's bands, on the defect's other atoms. It wasn't calculated, and may be false."], "structure_in_r²SCAN": {"shape": "One N lies between the sites, with 3 O at 1.23 to 1.30 Å. A 4-fold site of O is empty, 2.69 Å from the N. A 6-fold site of In is empty, 1.06 Å from the N. The two empty sites are 2.14 Å apart. Of the host's other atoms, these have drawn apart: In–O from 2.18 to 2.88 Å, In–O from 2.18 to 2.84 Å and O–In from 2.23 to 2.90 Å.", "point_group": "C1", "atoms_Å": {"N#1": "0.000 0.000 0.000", "O#2": "-1.204 0.256 0.031", "O#3": "0.460 -1.098 0.338", "O#4": "0.811 0.899 -0.466"}, "largest_force_left_eV/Å": 0.009}, "electrons_in_r²SCAN": {"net_spin_μB": 0, "least_gap_within_one_spin_at_the_k_point_eV": 1.87, "energies_of_other_net_spins_above_it_unrelaxed_eV": {"2 μB": 2.08}}, "top_of_the_host's_phonon_bands_in_r²SCAN": "628 cm⁻¹, from the force constants of a perfect cell of 160 sites. Those lack the long-range field of the longest longitudinal optical waves, which may lie higher, or in a gap. Without that field a gap among the optical bands can also close, and a mode in it then isn't listed.", "local_modes": [{"r²SCAN_wavenumber_cm⁻¹": 1491, "degeneracy": 1, "lies": "137% above the host's phonon bands", "shares_of_its_kinetic_energy": {"N#1": 0.71, "O#2": 0.17, "O#3": 0.12}, "moves_for_a_longest_of_1": {"N#1": "0.80 -0.59 0.12", "O#2": "-0.43 0.12 0.02", "O#3": "-0.17 0.32 -0.11", "O#4": "-0.07 0.06 -0.01"}, "changes_of_bonds_with_those_moves": {"N#1–O#2": 1.35, "N#1–O#3": -1.23}, "direction_of_N#1's_move": "11° from a ⟨110⟩ direction", "isotopes_in_r²SCAN": [{"change": "¹⁵N in place of ¹⁴N at N#1", "wavenumber_cm⁻¹": 1456, "shift_cm⁻¹": -35.6}], "by_method_cm⁻¹": {"r²SCAN": 1491, "HSE06": 1574, "PBEsol": 1478, "RPBE": 1448}, "methods'_range_as_%_of_their_mean": 8.4}, {"r²SCAN_wavenumber_cm⁻¹": 1311, "degeneracy": 1, "lies": "109% above the host's phonon bands", "shares_of_its_kinetic_energy": {"N#1": 0.62, "O#3": 0.19, "O#2": 0.15, "O#4": 0.03}, "moves_for_a_longest_of_1": {"N#1": "-0.58 -0.74 0.34", "O#2": "0.46 -0.01 -0.05", "O#3": "-0.11 0.47 -0.17", "O#4": "0.13 0.15 -0.06"}, "changes_of_bonds_with_those_moves": {"N#1–O#2": -0.87, "N#1–O#3": -1.05, "N#1–O#4": 1.21}, "direction_of_N#1's_move": "17° from a ⟨111⟩ direction", "isotopes_in_r²SCAN": [{"change": "¹⁵N in place of ¹⁴N at N#1", "wavenumber_cm⁻¹": 1284, "shift_cm⁻¹": -27.0}], "by_method_cm⁻¹": {"r²SCAN": 1311, "HSE06": 1395, "PBEsol": 1290, "RPBE": 1261}, "methods'_range_as_%_of_their_mean": 10.3}, {"r²SCAN_wavenumber_cm⁻¹": 1042, "degeneracy": 1, "lies": "66% above the host's phonon bands", "motion": "It mainly stretches O#4–N#1.", "shares_of_its_kinetic_energy": {"O#4": 0.41, "O#3": 0.24, "O#2": 0.24, "N#1": 0.12}, "moves_for_a_longest_of_1": {"N#1": "-0.38 -0.38 0.20", "O#2": "-0.72 0.25 -0.04", "O#3": "0.40 -0.63 0.18", "O#4": "0.64 0.69 -0.34"}, "changes_of_bonds_with_those_moves": {"N#1–O#2": 0.46, "N#1–O#3": 0.51, "N#1–O#4": 1.57}, "isotopes_in_r²SCAN": [{"change": "¹⁵N in place of ¹⁴N at N#1", "wavenumber_cm⁻¹": 1037, "shift_cm⁻¹": -4.5}], "by_method_cm⁻¹": {"r²SCAN": 1042, "HSE06": 1109, "PBEsol": 1025, "RPBE": 1001}, "methods'_range_as_%_of_their_mean": 10.4}, {"r²SCAN_wavenumber_cm⁻¹": 765, "degeneracy": 1, "lies": "22% above the host's phonon bands", "shares_of_its_kinetic_energy": {"N#1": 0.74, "O#2": 0.09, "O#4": 0.09, "O#3": 0.08}, "moves_for_a_longest_of_1": {"N#1": "0.07 0.38 0.92", "O#2": "-0.10 -0.14 -0.27", "O#3": "-0.02 -0.02 -0.31", "O#4": "0.05 -0.19 -0.25"}, "direction_of_N#1's_move": "22° from a ⟨100⟩ direction", "isotopes_in_r²SCAN": [{"change": "¹⁵N in place of ¹⁴N at N#1", "wavenumber_cm⁻¹": 746, "shift_cm⁻¹": -18.3}]}, {"r²SCAN_wavenumber_cm⁻¹": 737, "degeneracy": 1, "lies": "17% above the host's phonon bands", "motion": "It's mostly a motion of other atoms, with under a tenth of its kinetic energy on N#1.", "shares_of_its_kinetic_energy": {"O#4": 0.48, "O#2": 0.24, "O#3": 0.2, "N#1": 0.08}, "moves_for_a_longest_of_1": {"N#1": "0.26 -0.19 0.28", "O#2": "0.54 0.35 -0.27", "O#3": "-0.05 -0.62 0.17", "O#4": "-0.85 0.51 -0.16"}, "changes_of_bonds_with_those_moves": {"N#1–O#2": -0.18, "N#1–O#3": 0.23}, "isotopes_in_r²SCAN": [{"change": "¹⁵N in place of ¹⁴N at N#1", "wavenumber_cm⁻¹": 735, "shift_cm⁻¹": -2.7}, {"change": "¹⁸O in place of ¹⁶O at O#4", "wavenumber_cm⁻¹": 717, "shift_cm⁻¹": -20.0}]}, {"r²SCAN_wavenumber_cm⁻¹": 712, "degeneracy": 1, "lies": "13% above the host's phonon bands", "motion": "It's mostly a motion of other atoms, with under a tenth of its kinetic energy on N#1.", "shares_of_its_kinetic_energy": {"O#3": 0.34, "O#4": 0.32, "O#2": 0.28, "N#1": 0.05}, "moves_for_a_longest_of_1": {"N#1": "0.31 0.27 -0.10", "O#2": "0.27 -0.83 0.25", "O#3": "-0.99 -0.09 0.13", "O#4": "0.44 0.77 -0.37"}, "changes_of_bonds_with_those_moves": {"N#1–O#2": -0.18, "N#1–O#3": -0.1, "N#1–O#4": 0.52}, "isotopes_in_r²SCAN": [{"change": "¹⁵N in place of ¹⁴N at N#1", "wavenumber_cm⁻¹": 710, "shift_cm⁻¹": -1.4}]}], "light_atoms_in_r²SCAN": [{"atom": "N#1", "neighbours_Å": {"O#2": 1.231, "O#3": 1.238, "O#4": 1.297}, "principal_axes": [{"axis": "-0.79 0.60 -0.13", "force_constant_eV/Å²": 83.5, "own_wavenumber_cm⁻¹": 1274, "quartiles_cm⁻¹": [740, 1490, 1490]}, {"axis": "0.61 0.72 -0.34", "force_constant_eV/Å²": 63.1, "own_wavenumber_cm⁻¹": 1107, "quartiles_cm⁻¹": [710, 1310, 1310]}, {"axis": "0.11 0.34 0.93", "force_constant_eV/Å²": 23.3, "own_wavenumber_cm⁻¹": 673, "quartiles_cm⁻¹": [740, 760, 760]}]}], "bonds_by_method_Å": {"mean from N#1 to O#2 and O#3": {"r²SCAN": 1.234, "HSE06": 1.223, "PBEsol": 1.239, "RPBE": 1.245}}, "host_crystal": {"primitive_cell_Å": ["5.0785 5.0785 5.0785", "5.0785 -5.0785 -5.0785", "-5.0785 5.0785 -5.0785"], "supercell_matrices": {"80 sites": [[1, 0, 1], [0, 1, 1], [-1, -1, 0]]}}, "run_times": ["r²SCAN relaxation, force constants and local modes, in VASP, in the small cell (79 atoms): 4,807 s on 16 vCPUs (Intel Xeon).", "HSE06 relaxation and displacements, in VASP, in the small cell (79 atoms): 5,955 s on 32 vCPUs (AMD EPYC).", "PBEsol relaxation and displacements, in VASP, in the small cell (79 atoms): 1,242 s on 16 vCPUs (AMD EPYC).", "RPBE relaxation and displacements, in VASP, in the small cell (79 atoms): 951 s on 16 vCPUs (Intel Xeon).", "r²SCAN single point at another spin, in VASP, in the small cell (79 atoms): 377 s on 16 vCPUs (AMD EPYC)."]}